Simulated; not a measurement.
{"material": "amorphous Ge₂₁Sb₁₉Si₁₂Te₃₈.₄Se₉.₆", "family": "chalcogenide glasses", "design": {"Ge": 21, "As": 0, "Sb": 19, "Si": 12, "Ga": 0, "chalcogens": {"Te": 80, "Se": 20}}, "nominal_atomic_percent": {"Ge": 21, "Sb": 19, "Si": 12, "Te": 38.4, "Se": 9.6}, "method": "One small cell of this glass, which a learned potential quenched from the melt. r²SCAN-D3 in the DFT code relaxed the atoms without spin, in a cell whose volume the potential had set, and HSE06 was run on the result. A gap lies between a cell's highest filled and lowest empty levels at Γ. The gap without tail states leaves about four orbitals per hundred atoms out of each band. The formation energy is from the elements' crystals, with no correction. The quench is many orders of magnitude faster than any real melt's, and the glass has no hydrogen or pores, so a deposited film may be denser or lighter. This composition may crystallise or unmix when it is really melted. In tests r²SCAN-D3 lowered the potential's resting cells by 20 to 75 meV/atom, so the potential's structures are approximate.", "check_against_measurements": "None of these values has been checked against measurements.", "atoms_in_the_cell": {"Ge": 17, "Sb": 14, "Se": 8, "Si": 9, "Te": 30}, "shows_crystalline_order": false, "formation_energy_ev_per_atom": -0.008, "r2scan_gap_ev": 0.544, "r2scan_gap_without_tail_states_ev": 1.115, "hse06_gap_ev": 0.83, "hse06_gap_without_tail_states_ev": 1.419, "relaxation": {"converged": true, "steps": 13, "energy_change_ev": -1.917, "largest_force_left_ev_per_angstrom": 0.044}, "structure_from_the_learned_potential": {"cubic_cell_side_angstrom": 13.627, "positions_angstrom": {"Ge": [[0.707, 12.73, 1.62], [2.552, 4.74, 6.392], [1.824, 8.211, 7.899], [9.985, 8.077, 1.336], [3.061, 0.768, 4.483], [6.299, 9.36, 1.445], [3.288, 4.705, 10.217], [11.628, 9.743, 0.391], [2.238, 9.868, 0.55], [13.317, 6.888, 12.947], [2.751, 0.406, 9.121], [8.219, 7.089, 11.874], [10.378, 12.765, 1.68], [2.435, 2.297, 1.176], [10.508, 6.102, 11.558], [1.089, 4.976, 11.561], [8.593, 3.002, 9.147]], "Sb": [[4.548, 2.407, 9.28], [5.105, 9.159, 11.049], [9.189, 5.41, 4.695], [5.9, 6.461, 3.662], [12.073, 7.563, 6.364], [9.576, 6.386, 7.4], [11.166, 2.491, 5.985], [5.718, 1.509, 11.74], [3.933, 11.533, 9.403], [10.933, 4.083, 8.422], [10.348, 11.532, 6.045], [7.778, 0.713, 8.013], [1.299, 10.34, 9.501], [10.949, 0.361, 11.831]], "Se": [[5.134, 9.066, 6.311], [8.239, 10.485, 7.148], [9.447, 8.745, 3.664], [13.218, 12.646, 11.367], [7.249, 5.636, 1.585], [5.538, 12.533, 5.817], [4.614, 3.419, 5.898], [2.156, 4.972, 3.906]], "Si": [[2.085, 11.004, 5.584], [6.979, 5.174, 11.17], [7.742, 7.625, 0.54], [6.694, 10.544, 5.493], [1.997, 0.583, 6.825], [7.681, 10.243, 3.334], [4.319, 4.308, 3.809], [1.118, 0.697, 10.986], [4.073, 11.056, 6.844]], "Te": [[11.664, 9.855, 7.947], [10.525, 0.003, 8.009], [4.781, 5.17, 12.353], [9.677, 11.587, 13.055], [0.763, 2.738, 7.109], [11.917, 4.769, 4.304], [5.494, 10.99, 13.193], [1.755, 4.714, 0.544], [7.855, 9.034, 10.248], [2.796, 0.446, 12.904], [0.286, 8.258, 1.579], [1.45, 8.593, 5.268], [2.035, 8.603, 11.687], [4.127, 8.081, 2.107], [11.749, 8.529, 11.456], [8.378, 3.092, 11.807], [11.085, 5.685, 0.599], [4.86, 2.396, 2.217], [8.264, 12.745, 3.233], [8.42, 2.749, 5.314], [7.042, 13.0, 10.442], [3.937, 6.786, 8.614], [6.845, 4.972, 8.651], [0.007, 6.364, 8.382], [13.292, 2.78, 11.059], [2.808, 11.868, 3.289], [11.312, 1.395, 0.81], [0.745, 1.484, 3.092], [12.26, 11.414, 2.902], [0.251, 12.386, 6.652]]}}, "structure_relaxed_by_dft": {"cubic_cell_side_angstrom": 13.627, "positions_angstrom": {"Ge": [[0.883, 12.365, 1.771], [2.328, 4.846, 5.89], [1.625, 8.027, 8.248], [10.067, 8.322, 1.175], [3.349, 0.636, 4.401], [6.351, 9.357, 1.37], [3.114, 4.514, 10.215], [11.921, 9.925, 0.428], [2.173, 9.701, 0.725], [13.356, 6.82, 13.46], [2.798, 0.39, 9.041], [8.256, 7.219, 11.729], [10.454, 12.847, 1.739], [2.5, 2.262, 0.954], [10.569, 6.124, 11.644], [0.704, 4.772, 11.073], [8.484, 3.179, 8.978]], "Sb": [[4.586, 2.427, 9.17], [5.331, 9.416, 11.111], [8.989, 5.605, 4.895], [6.004, 6.227, 3.409], [11.815, 7.828, 6.476], [9.548, 6.496, 7.644], [11.202, 2.664, 5.882], [5.654, 1.893, 11.816], [3.914, 11.412, 9.392], [10.912, 4.086, 8.418], [10.454, 11.546, 6.356], [7.578, 0.79, 8.204], [1.336, 10.135, 9.893], [11.035, 0.361, 11.896]], "Se": [[5.226, 8.934, 6.163], [8.35, 10.196, 6.995], [9.447, 8.838, 3.531], [13.172, 12.476, 11.47], [7.338, 5.644, 1.262], [5.63, 12.427, 5.851], [4.496, 3.483, 5.695], [2.195, 4.88, 3.306]], "Si": [[2.104, 10.84, 5.783], [6.794, 5.452, 11.032], [7.845, 7.724, 0.397], [6.775, 10.463, 5.4], [2.067, 0.561, 6.658], [7.692, 10.307, 3.213], [4.341, 4.171, 3.5], [1.145, 0.432, 10.924], [4.209, 10.883, 6.85]], "Te": [[11.578, 9.945, 8.387], [10.358, 0.173, 8.124], [4.619, 5.198, 12.295], [9.746, 11.592, 13.177], [0.836, 2.77, 6.921], [11.729, 5.055, 4.358], [5.468, 11.153, 13.364], [1.306, 4.489, 0.056], [8.074, 9.434, 10.377], [2.887, 0.302, 12.787], [0.306, 8.265, 2.009], [1.56, 8.402, 5.64], [2.208, 8.382, 11.949], [4.208, 8.101, 2.181], [12.03, 8.465, 11.7], [8.241, 3.374, 11.645], [10.955, 5.803, 0.744], [5.008, 2.384, 1.832], [8.291, 12.806, 3.258], [8.331, 2.895, 5.362], [7.225, 13.338, 10.788], [3.734, 6.55, 8.587], [6.639, 5.007, 8.535], [13.206, 6.438, 8.474], [13.194, 2.356, 10.562], [2.9, 11.606, 3.511], [11.224, 1.539, 0.842], [1.028, 1.237, 2.974], [12.3, 11.66, 3.158], [0.368, 12.279, 6.867]]}}, "run_times": ["a learned potential's quench at 0.5 K/ps in LAMMPS, 4 melts to a run, 4 runs (399 to 401 atoms): 6,908 to 7,629 s each on 4 vCPUs (AMD EPYC).", "a learned potential's quench of 6 small cells in LAMMPS (82 atoms): 263 s on 4 vCPUs (AMD EPYC).", "r²SCAN-D3 relaxation, 6 runs (78 to 83 atoms): 110 to 434 s each on 16 vCPUs (AMD EPYC, Intel Xeon).", "r²SCAN-D3 single point, 6 runs (78 to 83 atoms): 10 to 33 s each on 16 vCPUs (AMD EPYC, Intel Xeon).", "HSE06 single point, 6 runs (78 to 83 atoms): 27 to 58 s each on 16 vCPUs (AMD EPYC, Intel Xeon)."]}